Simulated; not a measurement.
{"reaction": "Ni(CH2CHCH2)Cp + SiH4 → Ni(CH2CHCH2)(SiH3) + CpH", "what": "Silylation in the gas: the SiH3 of SiH4 takes the place of Cp on Ni, and that leaves with its H.", "abbreviations": {"CpH": "cyclopentadiene, C5H6", "Cp": "cyclopentadienyl, C5H5", "CH2CHCH2": "allyl"}, "about": "One reaction of two uncharged molecules in the gas. The first is a precursor for atomic layer or chemical vapour deposition, a fragment of one or the product of its earlier exchanges, and the other a co-reactant, etchant, by-product or radical that it may meet. Such reactions run where doses overlap, and are only analogues of those on a surface. The reaction was listed by rule, so the same pair may react faster in another way, and its molecules may never have been made. Each is taken as a monomer, though some, such as BH3 and many of Al's, dimerise. Formulas show which atoms are joined, and no multiple bonds.", "method": {"program": "PySCF 2.15.1, in Gaussian basis sets with density fitting. Elements beyond Kr have scalar-relativistic core potentials, and lighter ones no relativity.", "search": "The learned potential OrbMol-v2 searched each molecule's shapes, conformers and spins. It sought the path from random guesses with the bonds half made, and by drawing the free molecules together, and followed each saddle down on both sides. Isomers of one complex are taken to interconvert freely.", "structures": "The lowest few forms of each molecule and the lowest path's saddles were relaxed in ωB97X-D3(BJ), in def2-TZVP with def2-SVP on C and H. So were that path's intermediates, and the reactants' complex and the deepest one where the potential binds them by over 34 kJ/mol, in one whole spin. That functional also gave the harmonic vibrations (by finite differences), the dipoles, the Mayer bond orders and the Hirshfeld charges, whose free atoms are spherical, spin-restricted Hartree–Fock ones.", "energies": "Single points on those structures in def2-TZVPD, with no counterpoise correction. ωB97M-V is the main method, and each molecule has the spin that is lowest in it. Open shells are unrestricted, and so is a singlet saddle, pair's complex or molecule with a partly filled d shell, where ωB97X-D3(BJ) finds that lower. Those states were tested for stability only in that functional, from which the others start. The d⁰ molecules of Cr, Ru and Os were tested too, unless a doubt says otherwise, but are taken as open shells only where all four functionals prefer that by 8 kJ/mol or more, since exact exchange favours it. Other singlet molecules are restricted and untested. r²SCAN has no exact exchange, and usually puts barriers too low. Spin–orbit coupling is left out, but for the levels of free O, OH and halogen atoms, which are from separate first-order PBE0 runs in our DFT code.", "CCSD(T)": "On restricted Hartree–Fock orbitals with a frozen core, in def2-TZVPP, plus MP2's change on going to def2-QZVPP. It isn't extrapolated to a complete basis. Transition metals' outer s and p shells, and the d shells of Ga to Br and In to I, are correlated in these valence bases with no counterpoise correction, which overbinds their saddles and complexes (by up to 26 kJ/mol, or 39%, in a few tests in MP2).", "thermal_terms": "Ideal gases at 1 bar, of rigid rotors with unscaled harmonic vibrations, each in one conformer. The entropy of modes under about 100 cm⁻¹ is damped by Grimme's formula. All the methods share these terms.", "rates": "Transition-state theory from the free reactants over each saddle, with Eckart's tunnelling. That is in series with their meeting, as hard spheres 5 Å across, and with the products' parting, by detailed balance with such a meeting (or for a single product, with its falling apart at kT/h). They're forward rates, in the limit of high pressure, with any complex in a steady state. An error of 10 kJ/mol changes one eightfold at 300 °C. The shared entropies' error can be tenfold too, and isn't in the spread."}, "known_errors": ["Against measurements on small molecules, ωB97M-V missed three of our five marks. Its reaction enthalpies are off by 7 kJ/mol on average (8%) in 27 cases with no transition metal, which passed, and by 20 (24%) in 14 with one, which missed. Its 16 rates of abstraction are off threefold on average, which passed. Its 12 other rates are off twentyfold, and their changes between like cases by 106%, which missed. The worst are its only two of transition metals: Ti(NMe2)4 with NH3 is ten million times too slow, for no known reason, and Fe(CO)4 with H2, which changes spin, 20,000 times too fast. Its 20 activation energies are off by 7 kJ/mol (42%), which missed. In that order CCSD(T), which lacks that Ti case, is off by 6%, 16%, elevenfold, eightfold and 21%. Four more cases have no calculated rate. Nearly all the rates are of silanes and germanes, and none is of Mo, W, Ru, Rh or Ir, nor of an exchange between centres, a silylation, an addition to an oxo or a transfer of O.", "In 47 random cases with a rate, most of them small, a separate search from other random starts gave one over ten times higher in 1 (2%), by 300,000 times, and over ten times lower in 2.", "DFT refines only the potential's lowest saddle for a stage, unless that fails. "], "molecules": {"Ni(CH2CHCH2)Cp": {"spin": "singlet", "reacting_bonds": ["Ni–C 2.08 Å, order 0.43; summed over that group's 5 donor atoms, 1.74"], "charges_e": ["Ni +0.10"], "dipole_D": 0.98, "symmetry_number": 1}, "SiH4": {"spin": "singlet", "reacting_bonds": ["H–Si 1.48 Å, order 0.96"], "dipole_D": 0.0, "symmetry_number": 12}, "Ni(CH2CHCH2)(SiH3)": {"search": "This form is from a further search, which started from a like molecule's form. It's 14 kJ/mol under the first search's in ωB97M-V, from which the path was sought.", "spin": "singlet", "reacting_bonds": ["Ni–Si 2.10 Å, order 0.93"], "charges_e": ["Ni -0.01"], "dipole_D": 1.17, "symmetry_number": 1}, "CpH": {"spin": "singlet", "reacting_bonds": ["H–C 1.11 Å, order 0.92"], "dipole_D": 0.49, "symmetry_number": 2}}, "reaction_enthalpy_at_298_K_kJ_mol": {"ωB97M-V": 147.8, "PW6B95-D3(BJ)": 149.8, "PBE0-D3(BJ)": 141.3, "r²SCAN-D4": 151.7, "CCSD(T)": 177.2, "range": "35.9 kJ/mol, 23% of their mean size", "signs": "agree"}, "of_which_zero_point_kJ_mol": 3.1, "reaction_entropy_at_298_K_J_mol_K": 40.7, "ωB97M-V_reaction_free_energy_at_1_bar_kJ_mol": {"100 °C": 132.4, "200 °C": 127.9, "300 °C": 123.4, "400 °C": 118.9}, "paths": [{"whole_spin": "singlet", "tries": 144, "path": "The lowest found. A lower one may exist.", "stages": [{"saddle_between": "the reactants' complex and the products' complex, by descents on the potential, whose saddle is like this one", "imaginary_mode_cm-1": "1102i", "enthalpy_over_the_free_reactants_at_298_K_kJ_mol": {"ωB97M-V": 117.7, "PW6B95-D3(BJ)": 112.7, "PBE0-D3(BJ)": 90.8, "r²SCAN-D4": 89.6, "range": "28.1 kJ/mol, 27% of their mean size", "signs": "agree"}, "of_which_zero_point_kJ_mol": 1.1, "entropy_at_298_K_J_mol_K": -146.8, "parting": ["Ni–C 2.01 Å, order 0.56; summed over that group's 5 donor atoms, 0.96", "H–Si 2.02 Å, order 0.22"], "forming": ["Ni–Si 2.26 Å, order 0.65", "H–C 1.50 Å, order 0.40"], "other_bonds_between_the_two": ["Ni–H 1.62 Å, order 0.33", "C–Si 2.66 Å, order 0.23"], "charge_on_the_first_reactants_atoms_e": 0.05, "structure_Å": "Ni 0.00 0.00 0.00; C -1.66 0.19 1.07; H -2.41 0.48 0.32; H -1.76 0.73 2.02; C -1.21 -1.16 1.11; H -0.76 -1.54 2.04; C -0.98 -1.84 -0.08; H -1.58 -1.62 -0.97; H -0.45 -2.80 -0.08; C 2.45 -0.31 -0.31; H 2.80 -1.04 0.44; C 1.45 -0.55 -1.28; H 1.16 -1.53 -1.67; C 1.34 0.70 -2.06; H 0.76 0.80 -2.98; C 2.42 1.54 -1.66; H 2.60 2.55 -2.04; C 3.04 0.95 -0.56; H 3.83 1.41 0.04; Si 0.17 2.10 0.82; H -1.09 2.90 0.72; H 1.23 2.98 0.26; H 0.43 1.22 -0.97; H 0.47 1.96 2.27"}], "lowest_complexes_found": [{"what": "the products' complex", "enthalpy_over_the_free_reactants_at_298_K_kJ_mol": {"ωB97M-V": 20.7, "PW6B95-D3(BJ)": 29.6, "PBE0-D3(BJ)": 6.6, "r²SCAN-D4": 11.3, "range": "23.0 kJ/mol, 135% of their mean size", "signs": "agree"}, "entropy_at_298_K_J_mol_K": -145.4, "parting": ["Ni–C 1.99 Å, order 0.58; summed over that group's 5 donor atoms, 1.18", "H–Si 2.75 Å, order 0.00"], "forming": ["Ni–Si 2.24 Å, order 0.71", "H–C 1.10 Å, order 0.93"], "other_bonds_between_the_two": ["C–Si 2.60 Å, order 0.30", "C–Si 2.78 Å, order 0.21"], "charge_on_the_first_reactants_atoms_e": 0.06}]}], "rates": {"°C": [100, 200, 300, 400], "log10_rate_constant_cm3_per_molecule_and_s": {"ωB97M-V": [-30.6, -26.9, -24.4, -22.7], "PW6B95-D3(BJ)": [-29.9, -26.3, -24.0, -22.3], "PBE0-D3(BJ)": [-27.3, -23.9, -22.0, -20.6], "r²SCAN-D4": [-28.6, -24.2, -21.9, -20.5], "range": [3.3, 3.0, 2.5, 2.2]}, "ωB97M-V_log10_chance_per_collision": [-21.2, -17.6, -15.2, -13.5], "ωB97M-V_limited_at_300_°C_by": "a saddle", "ωB97M-V_tunnelling_factor_at_the_highest_saddle": [1.0, 1.0, 1.0, 1.0]}, "doubts": ["Some of these results are doubtful; see the notes after them."], "notes_on_the_results": {"doubts": ["CCSD(T) is unsure for Ni(CH2CHCH2)Cp, whose T1 diagnostic is 0.048.", "CCSD(T) is unsure for Ni(CH2CHCH2)(SiH3), whose T1 diagnostic is 0.055.", "On the potential the singlet saddle's descent towards the reactants stops in a strained form, about 83 kJ/mol over them. The way between the two wasn't sought, so the barrier may be higher.", "In the product an atom bridges the metal and a Si (Si–H 1.69 Å, order 0.55), which its formula doesn't show."]}, "run_times": ["search over shapes, conformers and spins, with the learned potential OrbMol-v2, 4 runs (5 to 19 atoms): 13 to 191 s each on 4 vCPUs (AMD EPYC, Intel Xeon).", "ωB97X-D3(BJ) relaxations and vibrations, and single points in four functionals, in PySCF, 2 runs (13 to 19 atoms): 787 to 1,217 s each on 8 vCPUs (AMD EPYC, Intel Xeon).", "ωB97X-D3(BJ) relaxations and vibrations, and single points in four functionals, in PySCF, 2 runs (5 to 11 atoms): 24 to 154 s each on 4 vCPUs (AMD EPYC).", "search for a reaction's path, with the learned potential OrbMol-v2, 2 runs (24 atoms): 932 to 995 s each on 16 vCPUs (AMD EPYC).", "ωB97X-D3(BJ) saddle search and vibrations, and single points in four functionals, in PySCF (24 atoms): 2,108 s on 8 vCPUs (AMD EPYC).", "ωB97X-D3(BJ) relaxation of a complex, its vibrations, and single points in four functionals, in PySCF (24 atoms): 3,510 s on 8 vCPUs (AMD EPYC).", "CCSD(T) in a triple-zeta basis, and MP2 in that and a quadruple-zeta one, in PySCF (19 atoms): 6,221 s on 32 vCPUs (AMD EPYC).", "CCSD(T) in a triple-zeta basis, and MP2 in that and a quadruple-zeta one, in PySCF (5 atoms): 38 s on 4 vCPUs (AMD EPYC).", "ωB97X-D3(BJ) relaxations and vibrations, and single points in four functionals, in PySCF (13 atoms): 292 s on 16 vCPUs (Intel Xeon).", "CCSD(T) in a triple-zeta basis, and MP2 in that and a quadruple-zeta one, in PySCF (13 atoms): 1,294 s on 16 vCPUs (Intel Xeon).", "CCSD(T) in a triple-zeta basis, and MP2 in that and a quadruple-zeta one, in PySCF (11 atoms): 295 s on 8 vCPUs (AMD EPYC)."]}